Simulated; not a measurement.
{"material": "F-43m InSb(110) on P-4m2 AlGaAs₂(112) [zincblende (110)]", "family": "junctions of semiconductors and insulators", "design": {"substrate": "AlGaAs2", "film": "InSb", "fit": 1}, "method": "One abrupt interface between two stoichiometric slabs in vacuum, at 0 K, with the film strained to the substrate. Indices are on the axes of each space group's standard setting. Each crystal was relaxed beforehand in r²SCAN+rVV10 in VASP. The learned potential PET-MAD ranked its faces and endings, and with D3 chose the arrangement, and but for magnetic metals and some other magnets set the film's thinning and inner displacements and each slab's far face, which DFT holds as they are. r²SCAN+rVV10 in our DFT code (PAW, 480 eV, dipole correction) relaxed up to 6 Å on each side of the interface, and the same atoms of each slab alone, for up to three pairs of endings. The values are those of the pair with the highest work of separation less the cost of its two cuts, which is the potential's less what the bare slabs gain in DFT. Band edges are those of the unstrained bulk crystals in HSE06, plus any spin–orbit shift from r²SCAN in VASP, lined up by the atoms' potentials in each slab's middle, and followed to the interface along any field there.", "check_against_measurements": {"summary": "The valence offsets were compared with published measurements on 103 pairs, whatever face was measured, and the conduction offsets on 40, many of them derived from measured gaps. They were 0.91 and 0.93 eV off (root mean square). Half of the valence offsets were within 0.38 eV, but 19 missed by over 1 eV, and the worst by 3.9 eV. Sorted afterwards, those with a face that is said to be made neutral by a partly filled plane, or with a warning of a field, did no better than predicting no change, and those with a gap of over 6 eV were about 1.2 eV off. The work and the dipole are unchecked. About a fifth of the library was added after this comparison: most of its magnets, ordered alloys and semimetals, every crystal of over 24 atoms, and those with Pr, Nd or a noble gas.", "properties": {"valence offset": {"bar": "missed, with a mean error in a change of 0.92 eV, against a bar of 0.35 and 1.76 for predicting no change", "least_change_taken_as_resolved": "0.95 eV"}, "conduction offset": {"bar": "missed, with a mean error in a change of 0.70 eV, against a bar of 0.35 and 1.42 for predicting no change", "least_change_taken_as_resolved": "0.95 eV"}}}, "known_limit": "Our DFT code often warns that a k-mesh, which is shifted off Γ, lacks the crystal's symmetry. For 107 bulk crystals with that warning, the HSE06 gaps were within 0.1 eV of VASP's. Its effect on the slabs is untested.", "warnings": ["AlGaAs₂ is a small ordered cell, which stands for a crystal whose mixed atoms are usually disordered. Its gap and band edges may differ from a random one's by a few tenths of an eV.", "Nothing tests how far the two crystals would react in time, or whether this interface could be grown. Other faces, endings or oxygen contents can give very different values."], "caution": "Some of these results are doubtful; see the notes after them.", "substrate": {"formula": "AlGaAs2", "space_group": "P-4m2", "lattice_lengths_A": [3.996, 3.996, 5.672], "face": "(112)", "cells_in_the_ending": 1, "outer_planes_before_relaxing": "AlGaAs₂, AlGaAs₂ at 2.0 Å", "on_the_relaxed_bare_face": "each element's outermost atom lies at a depth of 0.0 Å for As, 0.7 Å for Ga and 0.7 Å for Al", "hse06_gap_eV": 1.75, "r2scan_rvv10_gap_without_spin_orbit_coupling_eV": 1.46, "spin_orbit_coupling_included": true, "bare_ionisation_energy_eV": 5.47, "bare_electron_affinity_eV": 3.72}, "film": {"formula": "InSb", "space_group": "F-43m", "lattice_lengths_A": [6.528, 6.528, 6.528], "face": "(110)", "cells_in_the_ending": 1, "outer_planes_before_relaxing": "InSb, InSb at 2.3 Å", "on_the_relaxed_bare_face": "each element's outermost atom lies at a depth of 0.0 Å for Sb and 0.8 Å for In", "note": "The lattice lengths are the unstrained crystal's, and the bare levels the strained film's.", "hse06_gap_eV": 0.09, "r2scan_rvv10_gap_without_spin_orbit_coupling_eV": 0.09, "spin_orbit_coupling_included": true, "bare_ionisation_energy_eV": 4.59, "bare_electron_affinity_eV": 4.5}, "fit": "3 cells of InSb(110) on 2 of AlGaAs₂(112), with [1-1-2] along [11-1], in 90.5 Å² and 148 atoms; the film is strained by +0.1% and +0.0% in the plane and +0.1% along its normal", "values": {"valence_offset_eV": 0.59, "conduction_offset_eV": -1.07, "work_of_separation_J_per_m2": 0.64, "shortest_distance_across_A": 2.64, "interface_dipole_eV": -0.29, "alignment": "straddling (type I), with the lower conduction edge in InSb and the higher valence edge in InSb"}, "standard_errors": {}, "definitions": {"valence_offset_eV": "The film's valence edge less the substrate's.", "conduction_offset_eV": "The film's conduction edge less the substrate's.", "work_of_separation_J_per_m2": "The energy to part the interface into two relaxed slabs, with the film still strained.", "shortest_distance_across_A": "The shortest distance between an atom of the substrate and one of the film.", "interface_dipole_eV": "How far joining raises the film's levels against the substrate's, from where a common vacuum level puts them."}, "search": ["the learned potential PET-MAD, with D3's dispersion, relaxed 32 placings, and has a work of separation of 0.64 J/m² for this one", "AlGaAs₂ ends, before relaxing and in one cell of its face, in AlGaAs₂, AlGaAs₂ at 2.0 Å", "InSb ends, before relaxing and in one cell of its face, in InSb, InSb at 2.3 Å", "AlGaAs₂'s indices are on its ordered cell's axes, and its (112) is the (110) face of its parent zincblende"], "other_endings": [], "bonding": "shortest distance across 2.64 Å (In–Ga, the film's atom first); contacts within 1.17 times their covalent radii and 0.7 Å of both atoms' shortest: In–Ga 1.1 per nm² at 2.64 Å, In–As 2.2 per nm² at 2.65–2.92 Å, Sb–As 1.1 per nm² at 2.66 Å, Sb–Ga 1.1 per nm² at 2.68 Å, Sb–Al 1.1 per nm² at 2.70 Å", "structure": {"cell_A": [[0.0, 8.007, 0.0], [-11.302, 0.0, 0.0], [0.0, 0.0, 57.6]], "symbols": "As Ga Al As As Ga Al As As Ga Al As As Ga Al As As Ga Al As As Ga Al As As Ga Al As As Ga Al As As Ga Al As As Ga Al As As Ga Al As As Ga Al As As Ga Al As As Ga Al As As Ga Al As As Ga Al As As Ga Al As As Ga Al As As Ga Al As As Ga Al As As Ga Al As As Ga Al As In Sb In Sb In Sb In Sb In Sb In Sb In Sb In Sb In Sb In Sb In Sb In Sb In Sb In Sb In Sb In Sb In Sb In Sb In Sb In Sb In Sb In Sb In Sb In Sb In Sb In Sb In Sb In Sb In Sb In Sb", "substrate_atoms": 88, "positions_from_the_learned_potential_A": [[-1.61, 1.96, 7.02], [-6.07, 3.95, 7.71], [-6.07, 7.97, 7.7], [-1.58, 5.96, 7.03], [-4.23, 7.96, 9.27], [-2.81, 1.95, 9.18], [-2.81, 5.96, 9.16], [-4.23, 3.96, 9.28], [-1.45, 5.95, 11.23], [-5.67, 7.95, 11.28], [-5.66, 3.96, 11.28], [-1.43, 1.96, 11.25], [-4.24, 3.95, 13.26], [-2.83, 5.95, 13.26], [-2.83, 1.95, 13.26], [-4.24, 7.96, 13.26], [-1.41, 1.96, 15.26], [-5.65, 3.96, 15.26], [-5.65, 7.96, 15.26], [-1.41, 5.96, 15.26], [-4.24, 7.97, 17.26], [-2.83, 1.96, 17.26], [-2.83, 5.97, 17.26], [-4.24, 3.97, 17.26], [-1.41, 5.97, 19.26], [-5.65, 7.98, 19.26], [-5.65, 3.97, 19.26], [-1.41, 1.97, 19.27], [-4.24, 3.98, 21.26], [-2.83, 5.98, 21.27], [-2.83, 1.98, 21.27], [-4.24, 7.99, 21.27], [-1.4, 1.96, 23.27], [-5.63, 3.97, 23.23], [-5.62, 7.97, 23.3], [-1.47, 6.01, 23.31], [-4.29, 8.0, 25.39], [-2.75, 1.89, 25.33], [-2.88, 6.01, 25.35], [-4.12, 3.93, 25.21], [-1.34, 5.94, 27.26], [-5.89, 0.14, 27.29], [-6.06, 4.0, 26.58], [-1.3, 1.88, 27.33], [-7.26, 1.96, 7.02], [-0.42, 3.95, 7.71], [-0.42, 7.97, 7.7], [-7.23, 5.96, 7.03], [-9.88, 7.96, 9.27], [-8.46, 1.95, 9.18], [-8.46, 5.96, 9.16], [-9.88, 3.96, 9.28], [-7.1, 5.95, 11.23], [-0.02, 7.95, 11.28], [-0.01, 3.96, 11.28], [-7.08, 1.96, 11.25], [-9.89, 3.95, 13.26], [-8.48, 5.95, 13.26], [-8.48, 1.95, 13.26], [-9.89, 7.96, 13.26], [-7.06, 1.96, 15.26], [-11.3, 3.96, 15.26], [0.0, 7.96, 15.26], [-7.06, 5.96, 15.26], [-9.89, 7.97, 17.26], [-8.48, 1.96, 17.26], [-8.48, 5.97, 17.26], [-9.89, 3.97, 17.26], [-7.06, 5.97, 19.26], [0.0, 7.98, 19.26], [-11.3, 3.97, 19.26], [-7.06, 1.97, 19.27], [-9.89, 3.98, 21.26], [-8.48, 5.98, 21.27], [-8.48, 1.98, 21.27], [-9.89, 7.99, 21.27], [-7.03, 1.96, 23.21], [-0.05, 4.02, 23.25], [-0.02, 7.95, 23.24], [-7.05, 5.97, 23.3], [-9.85, 7.93, 25.17], [-8.61, 2.01, 25.06], [-8.42, 5.94, 25.34], [-9.95, 4.02, 25.25], [-7.1, 5.98, 27.47], [-11.08, 7.92, 27.24], [-11.23, 3.9, 27.36], [-7.4, 2.07, 27.11], [-3.1, 4.92, 49.76], [-5.78, 5.15, 50.58], [-2.81, 1.36, 48.07], [-1.87, 6.69, 47.99], [-2.83, 5.32, 45.71], [-5.66, 5.32, 45.71], [-2.83, 1.31, 43.4], [-1.89, 6.65, 43.4], [-2.83, 5.32, 41.09], [-5.66, 5.32, 41.09], [-2.83, 1.31, 38.78], [-1.89, 6.65, 38.78], [-2.83, 5.32, 36.47], [-5.66, 5.32, 36.47], [-2.83, 1.31, 34.16], [-1.89, 6.65, 34.16], [-2.99, 5.21, 31.91], [-5.8, 5.19, 31.73], [-2.57, 1.26, 29.57], [-1.73, 6.6, 29.8], [-10.64, 2.26, 49.76], [-2.01, 2.48, 50.58], [-10.34, 6.7, 48.07], [-9.41, 4.02, 47.99], [-10.37, 2.65, 45.71], [-1.89, 2.65, 45.71], [-10.37, 6.65, 43.4], [-9.43, 3.98, 43.4], [-10.37, 2.65, 41.09], [-1.89, 2.65, 41.09], [-10.37, 6.65, 38.78], [-9.43, 3.98, 38.78], [-10.37, 2.65, 36.47], [-1.89, 2.65, 36.47], [-10.37, 6.65, 34.16], [-9.43, 3.98, 34.16], [-10.39, 2.71, 31.88], [-1.87, 2.64, 31.91], [-10.16, 7.07, 29.56], [-9.79, 4.23, 29.61], [-6.87, 7.59, 49.76], [-9.54, 7.81, 50.58], [-6.57, 4.03, 48.07], [-5.64, 1.35, 47.99], [-6.6, 7.98, 45.71], [-9.43, 7.98, 45.71], [-6.6, 3.98, 43.4], [-5.66, 1.31, 43.4], [-6.6, 7.98, 41.09], [-9.43, 7.98, 41.09], [-6.6, 3.98, 38.78], [-5.66, 1.31, 38.78], [-6.6, 7.98, 36.47], [-9.43, 7.98, 36.47], [-6.6, 3.98, 34.16], [-5.66, 1.31, 34.16], [-6.47, 7.92, 31.86], [-9.29, 0.12, 31.97], [-7.03, 3.7, 29.5], [-5.35, 1.28, 29.65]], "relaxed_positions_A": [[-1.61, 1.96, 7.02], [-6.07, 3.95, 7.71], [-6.07, 7.97, 7.7], [-1.58, 5.96, 7.03], [-4.23, 7.96, 9.27], [-2.81, 1.95, 9.18], [-2.81, 5.96, 9.16], [-4.23, 3.96, 9.28], [-1.45, 5.95, 11.23], [-5.67, 7.95, 11.28], [-5.66, 3.96, 11.28], [-1.43, 1.96, 11.25], [-4.24, 3.95, 13.26], [-2.83, 5.95, 13.26], [-2.83, 1.95, 13.26], [-4.24, 7.96, 13.26], [-1.41, 1.96, 15.26], [-5.65, 3.96, 15.26], [-5.65, 7.96, 15.26], [-1.41, 5.96, 15.26], [-4.24, 7.97, 17.26], [-2.83, 1.96, 17.26], [-2.83, 5.97, 17.26], [-4.24, 3.97, 17.26], [-1.41, 5.97, 19.26], [-5.65, 7.98, 19.26], [-5.65, 3.97, 19.26], [-1.41, 1.97, 19.27], [-4.24, 3.98, 21.26], [-2.83, 5.98, 21.27], [-2.83, 1.98, 21.27], [-4.24, 7.99, 21.27], [-1.41, 1.97, 23.27], [-5.63, 3.97, 23.24], [-5.62, 7.97, 23.31], [-1.48, 6.01, 23.3], [-4.28, 8.0, 25.39], [-2.75, 1.89, 25.33], [-2.87, 6.01, 25.36], [-4.13, 3.93, 25.22], [-1.33, 5.93, 27.28], [-5.89, 0.13, 27.28], [-6.06, 4.0, 26.6], [-1.31, 1.88, 27.33], [-7.26, 1.96, 7.02], [-0.42, 3.95, 7.71], [-0.42, 7.97, 7.7], [-7.23, 5.96, 7.03], [-9.88, 7.96, 9.27], [-8.46, 1.95, 9.18], [-8.46, 5.96, 9.16], [-9.88, 3.96, 9.28], [-7.1, 5.95, 11.23], [-0.02, 7.95, 11.28], [-0.01, 3.96, 11.28], [-7.08, 1.96, 11.25], [-9.89, 3.95, 13.26], [-8.48, 5.95, 13.26], [-8.48, 1.95, 13.26], [-9.89, 7.96, 13.26], [-7.06, 1.96, 15.26], [-11.3, 3.96, 15.26], [0.0, 7.96, 15.26], [-7.06, 5.96, 15.26], [-9.89, 7.97, 17.26], [-8.48, 1.96, 17.26], [-8.48, 5.97, 17.26], [-9.89, 3.97, 17.26], [-7.06, 5.97, 19.26], [0.0, 7.98, 19.26], [-11.3, 3.97, 19.26], [-7.06, 1.97, 19.27], [-9.89, 3.98, 21.26], [-8.48, 5.98, 21.27], [-8.48, 1.98, 21.27], [-9.89, 7.99, 21.27], [-7.03, 1.97, 23.21], [-0.06, 4.02, 23.25], [-0.01, 7.96, 23.25], [-7.05, 5.97, 23.29], [-9.84, 7.95, 25.17], [-8.6, 2.04, 25.06], [-8.43, 5.95, 25.34], [-9.97, 4.04, 25.24], [-7.12, 5.99, 27.47], [-11.07, 7.92, 27.26], [-11.22, 3.89, 27.37], [-7.39, 2.05, 27.11], [-3.09, 4.93, 49.79], [-5.76, 5.15, 50.6], [-2.8, 1.36, 48.1], [-1.86, 6.69, 48.01], [-2.82, 5.32, 45.74], [-5.65, 5.32, 45.74], [-2.82, 1.31, 43.43], [-1.88, 6.65, 43.43], [-2.82, 5.32, 41.12], [-5.65, 5.32, 41.12], [-2.82, 1.31, 38.81], [-1.88, 6.65, 38.81], [-2.82, 5.32, 36.5], [-5.65, 5.32, 36.5], [-2.82, 1.31, 34.19], [-1.88, 6.65, 34.19], [-2.99, 5.21, 31.95], [-5.8, 5.18, 31.74], [-2.56, 1.28, 29.59], [-1.74, 6.6, 29.82], [-10.63, 2.26, 49.79], [-2.0, 2.48, 50.6], [-10.33, 6.7, 48.1], [-9.4, 4.02, 48.01], [-10.36, 2.65, 45.74], [-1.88, 2.65, 45.74], [-10.36, 6.65, 43.43], [-9.42, 3.98, 43.43], [-10.36, 2.65, 41.12], [-1.88, 2.65, 41.12], [-10.36, 6.65, 38.81], [-9.42, 3.98, 38.81], [-10.36, 2.65, 36.5], [-1.88, 2.65, 36.5], [-10.36, 6.65, 34.19], [-9.42, 3.98, 34.19], [-10.38, 2.72, 31.9], [-1.86, 2.64, 31.94], [-10.16, 7.07, 29.58], [-9.76, 4.22, 29.62], [-6.86, 7.59, 49.79], [-9.53, 7.82, 50.6], [-6.56, 4.03, 48.1], [-5.63, 1.35, 48.01], [-6.59, 7.99, 45.74], [-9.42, 7.99, 45.74], [-6.59, 3.98, 43.43], [-5.65, 1.31, 43.43], [-6.59, 7.99, 41.12], [-9.42, 7.99, 41.12], [-6.59, 3.98, 38.81], [-5.65, 1.31, 38.81], [-6.59, 7.99, 36.5], [-9.42, 7.99, 36.5], [-6.59, 3.98, 34.19], [-5.65, 1.31, 34.19], [-6.47, 7.91, 31.91], [-9.29, 0.12, 31.99], [-7.03, 3.63, 29.54], [-5.35, 1.23, 29.67]], "largest_force_eV_per_A": 0.025}, "notes_on_the_results": {"warnings": ["r²SCAN inverts InSb's bands, at least with spin–orbit coupling, so its shifts are those of its p and s levels at Γ, which were told apart once beforehand. Its edges are less sure for that."]}, "run_times": ["structure search with the learned potential PET-MAD and D3 (148 atoms): 210 s on 16 vCPUs (AMD EPYC).", "r²SCAN+rVV10 potentials and edges of a bulk crystal in our DFT code, 2 runs (2 to 4 atoms): 5 to 7 s each on 16 vCPUs (AMD EPYC, Intel Xeon).", "HSE06 band edges of a bulk crystal in our DFT code, 2 runs (2 to 4 atoms): 6 to 9 s each on 16 vCPUs (AMD EPYC).", "r²SCAN+rVV10 relaxation of a slab in our DFT code, 3 runs (60 to 148 atoms): 61 to 458 s each on 16 vCPUs (AMD EPYC, Intel Xeon).", "r²SCAN+rVV10 single point of a slab in our DFT code, 3 runs (60 to 148 atoms): 64 to 246 s each on 16 vCPUs (AMD EPYC)."]}